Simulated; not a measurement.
{"formula": "La2Zr3Sn4", "space_group": "P2_1/c", "property": "plasma frequency and Fermi velocity", "method": {"name": "r²SCAN", "program": "The DFT code and BoltzTraP2 26.3.1", "known_error": "In our tests on 28 metals, its plasma frequencies missed the measured ones by 13% in the median and were mostly too high, most of all in the magnets Fe and FeSn, at 1.7 and 2.6 times the measured."}, "notes": ["BoltzTraP2 interpolated the bands from 909 irreducible k-points. The sums over the Fermi surface are at 300 K, without spin–orbit coupling. The plasma frequency is Drude's, unscreened. All electrons are taken to have one mean free path λ, which isn't calculated. Correlations that make electrons heavier are left out.", "These are the figures of the magnetic order that is given, and can change much with that order."], "caution": "The crystal's structure or ground state is in some doubt; see the notes after the results.", "structure": {"cell": {"a": 8.02, "b": 8.011, "c": 7.894, "beta": 110}, "sites": [["La", "4e", 0.3133, 0.1688, 0.4416], ["Zr", "2a", 0, 0, 0], ["Zr", "4e", 0.2444, 0.6675, 0.2521], ["Sn", "4e", 0.0053, 0.1356, 0.6386], ["Sn", "4e", 0.4108, 0.5434, 0.6415]], "relaxed_in": "r²SCAN", "starting_structure": "a guess, made by putting other elements into another crystal's structure, and relaxing or resizing it with learned potentials"}, "values": {"plasma_frequency_eV": 1.78, "rms_fermi_velocity_1e5_m_per_s": 2.16, "resistivity_times_mean_free_path_1e-16_ohm_m2": 36.0, "lowest_plasma_frequency_eV": 1.54, "highest_plasma_frequency_eV": 1.93, "resistivity_times_mean_free_path_along_best_axis_1e-16_ohm_m2": 31.6, "resistivity_times_mean_free_path_along_worst_axis_1e-16_ohm_m2": 45.7, "spin_polarisation_of_current_percent": 6}, "ground_state": {"method": "r²SCAN", "program": "dft", "energy_above_hull_meV_per_atom": 0, "magnetic_order": "ferromagnetic"}, "notes_on_the_results": {"notes": ["The plasma frequency is 1.93 eV at 9° from [10−1], 1.84 along b and 1.54 at 10° from [101], with a root mean square of 1.78.", "The resistivity times λ is 31.6 × 10⁻¹⁶ Ω m² at 20° from a, 33.5 along b and 45.7 at 20° from the normal to the ab plane, with a harmonic mean of 36.0.", "The mean plasma frequency is 1.29 eV for the majority spin and 1.22 eV for the minority spin, which add in squares. In these sums the two spins have 0.34 and 0.35 states per eV and atom, with root-mean-square velocities of 2.23 and 2.09 × 10⁵ m/s. With one relaxation time, the current's spin polarisation is 6%, in favour of the majority spin.", "The remaining notes are on the crystal's structure and ground state.", "DFT often gives a metal weak moments that the real one lacks, so this one's may not be real."]}, "run_times": {"this_property": ["r²SCAN single point with band energies, 8 runs (18 atoms, 192 k-points, spin-polarised): from 86 s (bands at 52 k-points) to 3.2 min (bands at 454 k-points) on 16 vCPUs (AMD EPYC), summing to 21 min.", "BoltzTraP2, band interpolation and Boltzmann transport, 4 runs (18 atoms): from 4 s (18 bands, 52 irreducible k-points) to 9 s (19 bands, 909 irreducible k-points) on 4 vCPUs (AMD EPYC), summing to 21 s.", "Together these used 5.6 vCPU-hours."]}}